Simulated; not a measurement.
{"subject": "Segregation of Sb to the Σ17 (530)[001] symmetric tilt boundary of Mo (bcc)", "series": ["Guests at the Σ17 (530)[001] symmetric tilt boundary of Mo (bcc), in which the guest changes", "Sb at the grain boundaries of Mo (bcc), in which the boundary changes", "Sb at the Σ17 (530)[001] symmetric tilt boundary of bcc metals, in which the host changes"], "method": "Plane-wave PAW r²SCAN, at a cutoff of 450 eV, with no spin–orbit coupling, zero-point energy or entropy. The periodic cell has 144 sites and one guest for every 0.87 nm² of the boundary, 9.5 Å from its images. Its size is fixed, and its second boundary, whose atoms are held, is 13.2 Å away. The learned potential PET-MAD proposed forms at the boundary from 22 starts. r²SCAN relaxed 6 of those forms, mostly the likeliest to be lowest. The perfect crystal, in a cell of 128 sites, was searched likewise. The starts had the guest both on sites and in holes, and an atom that it replaces goes to the perfect crystal. A guest beside a vacancy wasn't tried, and a large one may lie lower there. Relaxations ran to 0.015 eV/Å, looser than the program's default, on 4 k-points with a Gaussian smearing of 0.25 eV. Each energy is a single point on 25 k-points, at a smearing of 0.15 eV, with a search for lower electronic states, extrapolated to no smearing. In those the program solves a few k-points and interpolates to the rest, which isn't its default, and the search's trials take a coarser mesh. The other cells' meshes are about as dense. The other methods are such single points on r²SCAN's lowest structures, scaled to their own volume of Mo: PBEsol (300 eV, lengths × 0.9932) and RPBE (300 eV, lengths × 1.008). Neighbours are an element's atoms up to 1.25 times as far as its nearest. A segregation energy is a form's energy less that of the guest's lowest form in the perfect crystal, so a negative one means that the boundary binds it. Whether the guest would dissolve or precipitate isn't tested.", "known_errors": "In our tests on 14 cases in metals, twice the area moved the lowest segregation energy by 0.04 eV on average (6% of the mean size, and at most 0.20 eV), and the change in the work of separation by 0.05 eV on average (5% of the mean size, and at most 0.39 eV). Harder searches on other potentials found a form over 0.05 eV lower, in the bulk or at the boundary, in none of 40 random cases, and on the faces in 1 of 40.", "lab_check": "This sort missed its lab check, of segregation energies in metals. Differences between guests' enthalpies in one metal were off by 0.43 eV, or 139% of their measured size. The median of three of our higher-energy boundaries stood for a polycrystal. Ours is the lowest site's energy at 0 K, while a measurement is made hot, and averages over many sites.", "clean_boundary": {"method": "r²SCAN", "crystal": "bcc", "sigma": 17, "disorientation_deg": 28.07, "energy_J_m2": 2.053, "excess_volume_A": 0.22, "work_of_separation_J_m2": 4.55, "roomiest_hole_radius_A": 2.0, "roomiest_hole_radius_in_the_bulk_A": 1.76, "repeat_in_coincidence_cells": 1, "found_by": "A search of 2,924 trials on interatomic potentials, ranked by the learned PET-MAD, varied the grains' slide, the boundary's number of atoms and its repeat, at the crystal's composition. r²SCAN relaxed the lowest candidates, and this is the lowest of those that ended soundly, or the simplest that ties with it."}, "in_the_perfect_crystal": [{"form": "in place of Mo", "r²SCAN": {"site_without_the_guest": {"neighbours": "14 Mo at a mean 2.91 Å", "Voronoi_volume_A3": 15.6}, "guest_to_neighbours_A": {"Mo": [2.79, 2.79, 2.79, 2.79, 2.8, 2.8, 2.8, 2.8, 3.15, 3.15, 3.15, 3.15, 3.15, 3.15]}, "guest_Voronoi_volume_A3": 16.5, "largest_move_of_the_host_A": 0.07, "guest_Bader_charge_e": -0.5}}], "at_the_boundary": [{"form": "in place of Mo, 0.7 Å from the plane (the roomiest site)", "such_places_per_nm2": 6.91, "r²SCAN": {"site_without_the_guest": {"neighbours": "13 Mo at a mean 2.99 Å", "Voronoi_volume_A3": 17.6}, "guest_to_neighbours_A": {"Mo": [2.75, 2.77, 2.79, 2.81, 2.87, 2.88, 3.06, 3.14, 3.16, 3.21, 3.29, 3.32, 3.36]}, "guest_Voronoi_volume_A3": 18.5, "largest_move_of_the_host_A": 0.18, "guest_Bader_charge_e": -0.45, "segregation_energy_eV": -0.87}}, {"form": "in place of Mo, 1.9 Å from the plane", "such_places_per_nm2": 6.91, "r²SCAN": {"site_without_the_guest": {"neighbours": "14 Mo at a mean 2.96 Å", "Voronoi_volume_A3": 16.7}, "guest_to_neighbours_A": {"Mo": [2.73, 2.75, 2.81, 2.84, 2.87, 2.91, 2.99, 3.05, 3.17, 3.17, 3.17, 3.36, 3.39, 3.4]}, "guest_Voronoi_volume_A3": 18.3, "largest_move_of_the_host_A": 0.34, "guest_Bader_charge_e": -0.47, "segregation_energy_eV": -0.79}}, {"form": "in place of Mo, 3.0 Å from the plane", "such_places_per_nm2": 6.91, "r²SCAN": {"site_without_the_guest": {"neighbours": "14 Mo at a mean 2.93 Å", "Voronoi_volume_A3": 16.2}, "guest_to_neighbours_A": {"Mo": [2.74, 2.77, 2.82, 2.86, 2.91, 2.92, 2.92, 2.97, 2.99, 3.17, 3.17, 3.19, 3.33, 3.33]}, "guest_Voronoi_volume_A3": 17.7, "largest_move_of_the_host_A": 0.43, "guest_Bader_charge_e": -0.5, "segregation_energy_eV": -0.57}}, {"form": "in place of Mo, 0.5 Å from the plane", "such_places_per_nm2": 6.91, "r²SCAN": {"site_without_the_guest": {"neighbours": "8 Mo at a mean 2.73 Å", "Voronoi_volume_A3": 15.9}, "guest_to_neighbours_A": {"Mo": [2.58, 2.59, 2.81, 2.81, 2.86, 2.88, 2.89, 2.96, 3.08, 3.13, 3.2, 3.21]}, "guest_Voronoi_volume_A3": 17.1, "largest_move_of_the_host_A": 0.21, "guest_Bader_charge_e": -0.58, "segregation_energy_eV": -0.49}}, {"form": "in place of Mo, 1.6 Å from the plane (the tightest site)", "such_places_per_nm2": 6.91, "r²SCAN": {"site_without_the_guest": {"neighbours": "8 Mo at a mean 2.71 Å", "Voronoi_volume_A3": 15.4}, "guest_to_neighbours_A": {"Mo": [2.57, 2.63, 2.75, 2.77, 2.78, 2.81, 2.94, 3.0, 3.04, 3.16, 3.18]}, "guest_Voronoi_volume_A3": 16.6, "largest_move_of_the_host_A": 0.2, "guest_Bader_charge_e": -0.53, "segregation_energy_eV": -0.23}}, {"form": "in place of Mo, 2.6 Å from the plane", "such_places_per_nm2": 6.91, "r²SCAN": {"site_without_the_guest": {"neighbours": "12 Mo at a mean 2.85 Å", "Voronoi_volume_A3": 15.5}, "guest_to_neighbours_A": {"Mo": [2.63, 2.7, 2.74, 2.78, 2.79, 2.81, 2.86, 2.93, 3.05, 3.06, 3.15, 3.17]}, "guest_Voronoi_volume_A3": 16.5, "largest_move_of_the_host_A": 0.15, "guest_Bader_charge_e": -0.5, "segregation_energy_eV": -0.16}}], "lowest_form": {"segregation_energy_eV": {"r²SCAN": -0.87, "PBEsol": -0.89, "RPBE": -0.9}, "agreement": "The methods agree on the sign. In r²SCAN, PBEsol and RPBE the boundary binds the guest. They span 0.03 eV, or 3% of the largest."}, "cohesion": {"method": "The cell is parted at the weakest cut that was found for the clean boundary (others may be as weak) by 13 Å of vacuum, with a dipole correction, and relaxed. The change in the work of separation is the guest's energy on the faces less that in its lowest form at the boundary (Rice and Wang's measure), so a positive one strengthens it and a negative one embrittles it. This is ideal brittle parting, with no plasticity, and it matters only as far as the guest gathers there. r²SCAN relaxed 4 of the potential's forms on the faces.", "lab_check": "This sort passed its lab check, of the sign of a guest's effect on cohesion in metals. Most of those measurements are loose, and the size of the change is unchecked.", "with_the_guest_in_its_lowest_form_on_or_just_under_either_face": {"form": "added, 0.8 Å beyond the outermost plane of a face", "r²SCAN": {"guest_to_neighbours_A": {"Mo": [2.79, 2.8, 2.89, 2.89, 3.11, 3.17]}, "largest_move_of_the_host_A": 0.11, "guest_Bader_charge_e": -0.57, "change_in_work_function_eV": 0.11, "segregation_energy_eV": -3.56}, "change_in_work_of_separation_eV_per_guest": {"r²SCAN": -2.68, "PBEsol": -2.48, "RPBE": -2.48}, "at_this_coverage": {"r²SCAN": {"J_m2": -0.49, "percent_of_the_clean_work": -10.9}}, "agreement": "The methods agree on the sign. In r²SCAN, PBEsol and RPBE it lowers the work of separation of the boundary. They span 0.20 eV, or 7% of the largest."}, "with_the_guest_left_where_that_cut_finds_it": {"form": "in place of Mo, in the outermost plane of a face", "r²SCAN": {"site_without_the_guest": {"neighbours": "10 Mo at a mean 2.84 Å"}, "guest_off_that_site_A": 0.43, "guest_to_neighbours_A": {"Mo": [2.89, 2.9, 2.93, 2.93, 3.01, 3.01, 3.19, 3.2, 3.26, 3.45]}, "largest_move_of_the_host_A": 0.42, "guest_Bader_charge_e": -0.55, "change_in_work_function_eV": -0.07, "segregation_energy_eV": -2.5}, "change_in_work_of_separation_eV_per_guest": {"r²SCAN": -1.63, "PBEsol": -1.5, "RPBE": -1.49}, "at_this_coverage": {"r²SCAN": {"J_m2": -0.3, "percent_of_the_clean_work": -6.6}}, "agreement": "The methods agree on the sign. In r²SCAN, PBEsol and RPBE it lowers the work of this parting, which isn't the easiest. They span 0.14 eV, or 9% of the largest."}}, "structure": {"about": "The lowest form at the boundary, relaxed in r²SCAN, in Å, from the guest outwards. The boundary is normal to z.", "cell": [[9.452, 0.0, 0.0], [4.726, 9.186, 0.0], [0.0, 0.0, 26.369]], "atoms": "Sb 0.00 0.00 0.00; Mo 1.23 -2.25 -0.99; Mo -1.56 2.28 0.08; Mo -0.64 -2.45 1.17; Mo 1.65 2.27 0.11; Mo -1.07 0.16 2.66; Mo 1.44 0.47 -2.46; Mo -1.74 0.47 -2.47; Mo -1.96 -2.26 -0.97; Mo -3.15 0.02 -0.15; Mo 3.21 0.01 -0.05; Mo 0.45 2.34 2.26; Mo -0.14 2.65 -2.00; Mo 2.11 0.19 2.61; Mo -0.25 -1.68 -3.05; Mo 2.48 -2.43 1.15; Mo 0.70 -1.98 3.25; Mo -2.71 2.31 2.24; Mo 3.02 2.65 -1.98; Mo 2.92 -1.67 -3.02; Mo -2.46 -1.98 3.24; Mo -0.30 -4.39 -1.34; Mo -3.83 -2.40 1.17; Mo -3.29 2.67 -1.98; Mo -0.20 1.01 -4.63; Mo 3.61 2.34 2.23; Mo -3.39 -1.68 -3.03; Mo 0.57 0.70 4.82; Mo -4.23 0.18 2.56; Mo 4.57 0.45 -2.44; Mo 4.77 2.18 0.08; Mo -2.24 -4.58 1.30; Mo -1.01 2.91 4.29; Mo 1.38 3.18 -4.09; Mo 1.35 -3.86 -3.56; Mo 1.37 -1.14 -5.18; Mo -1.78 3.19 -4.09; Mo -2.57 0.71 4.81; Mo -1.80 -3.87 -3.56; Mo 2.96 1.01 -4.62; Mo -1.79 -1.15 -5.18; Mo 2.15 2.91 4.28; Mo -5.07 -2.23 -0.96; Mo -0.96 -1.44 5.35; Mo -0.90 -4.16 3.69; Mo -3.45 -4.37 -1.31; Mo -3.35 1.01 -4.62; Mo 2.19 -1.44 5.35; Mo 2.25 -4.17 3.69; Mo 3.73 0.71 4.80; Mo -0.21 -3.31 -5.70; Mo -5.62 -1.97 3.23; Mo -4.06 -4.16 3.68; Mo 4.53 3.17 -4.09; Mo -4.11 -1.44 5.34; Mo 0.62 -3.61 5.88; Mo 1.38 1.55 -6.78; Mo -0.97 1.27 6.95; Mo -1.77 1.55 -6.78; Mo -5.41 -4.58 1.30; Mo 2.94 -3.30 -5.70; Mo -4.95 -3.87 -3.55; Mo -4.94 -1.15 -5.17; Mo -0.20 3.72 -6.25; Mo 0.60 3.43 6.42; Mo -2.54 -3.60 5.88; Mo 5.64 4.56 1.29; Mo -0.21 -0.61 -7.34; Mo 2.17 1.27 6.95; Mo -3.36 -3.31 -5.70; Mo 5.30 2.90 4.28; Mo 0.61 -0.89 7.51; Mo -2.55 3.43 6.43; Mo 2.95 3.72 -6.25; Mo 2.94 -0.60 -7.33; Mo -2.54 -0.89 7.51; Mo -6.60 -4.38 -1.33; Mo -3.36 -0.60 -7.33; Mo 3.75 3.43 6.43; Mo 4.53 1.55 -6.78; Mo 3.76 -0.89 7.51; Mo 1.37 -2.77 -7.87; Mo -1.78 -2.77 -7.87; Mo -0.97 -3.06 8.03; Mo 5.32 1.27 6.95; Mo 2.18 -3.06 8.03; Mo -5.69 -3.60 5.88; Mo -0.17 2.07 -8.92; Mo 0.59 1.81 9.12; Mo 6.10 3.71 -6.25; Mo -0.98 3.98 8.58; Mo 1.40 4.27 -8.39; Mo -4.12 -3.06 8.03; Mo -1.75 4.27 -8.39; Mo 1.32 -0.05 -9.52; Mo 2.98 2.07 -8.92; Mo -2.56 1.81 9.12; Mo -4.93 -2.77 -7.87; Mo -0.95 -0.33 9.64; Mo -1.84 -0.05 -9.52; Mo 2.17 3.97 8.58; Mo -3.32 2.07 -8.92; Mo 2.20 -0.33 9.64; Mo 3.75 1.81 9.12; Mo -0.27 -2.24 -9.98; Mo 4.55 4.28 -8.39; Mo -4.10 -0.33 9.64; Mo 0.63 -2.53 10.17; Mo 4.47 -0.05 -9.53; Mo 2.88 -2.24 -9.98; Mo -2.52 -2.53 10.17; Mo -3.42 -2.24 -9.98; Mo 5.32 3.98 8.58; Mo 1.53 2.65 -10.95; Mo -1.62 2.65 -10.95; Mo -1.05 2.34 11.23; Mo 1.49 -4.40 -10.61; Mo -1.66 -4.40 -10.61; Mo 2.10 2.34 11.23; Mo 0.54 4.54 10.78; Mo 0.70 0.19 11.86; Mo -5.67 -2.53 10.17; Mo -0.50 0.41 -11.91; Mo -2.45 0.19 11.86; Mo 4.68 2.65 -10.95; Mo 2.65 0.41 -11.91; Mo 1.12 -1.79 -12.04; Mo 3.69 4.53 10.78; Mo -2.03 -1.79 -12.04; Mo -0.83 -1.95 12.20; Mo -4.82 -4.40 -10.61; Mo -3.65 0.41 -11.91; Mo 3.85 0.19 11.86; Mo 2.32 -1.95 12.20; Mo 5.25 2.34 11.23; Mo -3.99 -1.95 12.20; Mo -5.18 -1.79 -12.04; Mo 0.33 2.80 -13.08; Mo 6.84 4.54 10.78; Mo -2.82 2.80 -13.08; Mo 0.28 -4.18 13.16; Mo 3.48 2.80 -13.08; Mo -2.87 -4.18 13.16; Mo -6.02 -4.18 13.16"}, "run_times": ["relaxations with the learned potential PET-MAD, which propose the guest's sites, 3 runs (128 to 144 atoms): 89 to 163 s each on 16 vCPUs (Intel Xeon).", "r²SCAN relaxation, 12 runs (128 to 144 atoms): 177 to 1,187 s each on 8 vCPUs (AMD EPYC, Intel Xeon).", "r²SCAN single point, with a search for lower electronic states, in the DFT code, 9 runs (128 to 144 atoms): 340 to 1,878 s each on 16 vCPUs (AMD EPYC, Intel Xeon, Intel Xeon 6975P-C).", "PBEsol stresses of the perfect crystal, for its lattice, in the DFT code (1 atoms): 5 s on 16 vCPUs (AMD EPYC).", "PBEsol single point, with a search for lower electronic states, in the DFT code, 2 runs (128 atoms): 144 to 283 s each on 16 vCPUs (AMD EPYC, Intel Xeon).", "RPBE stresses of the perfect crystal, for its lattice, in the DFT code (1 atoms): 4 s on 16 vCPUs (AMD EPYC).", "RPBE single point, with a search for lower electronic states, in the DFT code, 2 runs (128 atoms): 100 to 684 s each on 16 vCPUs (AMD EPYC, Intel Xeon).", "PBEsol single point, with a search for lower electronic states, in the DFT code, 3 runs (144 to 145 atoms): 27 to 31 s each on one H100.", "PBEsol single point, with a search for lower electronic states, in the DFT code, 2 runs (144 atoms): 24 to 26 s each on one H200.", "RPBE single point, with a search for lower electronic states, in the DFT code, 3 runs (144 to 145 atoms): 22 to 43 s each on one H100.", "RPBE single point, with a search for lower electronic states, in the DFT code, 2 runs (144 atoms): 29 to 32 s each on one H200.", "r²SCAN relaxation, in which at least one calculation stopped for want of memory: 581 s on 8 vCPUs (AMD EPYC).", "r²SCAN relaxation (144 atoms): 20 s on one H200.", "r²SCAN relaxation, 5 runs (144 to 145 atoms): 18 to 30 s each on one H100.", "r²SCAN single point, with a search for lower electronic states, in the DFT code (144 atoms): 78 s on one H200.", "r²SCAN single point, with a search for lower electronic states, in the DFT code, 2 runs (144 to 145 atoms): 83 to 95 s each on one H100."]}